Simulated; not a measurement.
{"formula": "Y2OSeF2", "space_group": "P6_3/m", "property": "band gap", "method": {"name": "HSE06, without phonons or spin–orbit coupling, but for the values that name the coupling", "program": "dft", "known_error": "In our tests on 150 semiconductors to which it gave 1 to 4 eV, HSE06 missed the measured gap by 0.3 eV on average, and was up to about 1 eV too narrow in ionic ones."}, "notes": ["In our tests on 16 gaps under 4 eV, HSE06 with the coupling was 0.2 eV narrower than measured on average, and it can be 1 eV narrower in an ionic crystal."], "values": {"band_gap_eV": 3.86, "gap_type": "indirect, but nearly direct", "valence_top_at": "M", "conduction_bottom_at": "Γ", "least_direct_gap_eV": 3.88, "least_direct_gap_at": "Γ", "band_gap_with_spin_orbit_eV": 3.78}, "structure": {"cell": {"a": 13.343, "c": 3.725}, "sites": [["Y", "6h", 0.055, 0.289, 0.25], ["Y", "6h", 0.1166, 0.6026, 0.25], ["O", "6h", 0.4268, 0.0145, 0.25], ["Se", "6h", 0.4874, 0.2811, 0.25], ["F", "6h", 0.0664, 0.752, 0.25], ["F", "6h", 0.2078, 0.1064, 0.25]], "relaxed_in": "r²SCAN", "starting_structure": "a guess, made by putting other elements into another crystal's structure, and relaxing or resizing it with learned potentials"}, "ground_state": {"method": "r²SCAN", "program": "dft", "energy_above_hull_meV_per_atom": 0, "band_gap_eV": 3.35, "magnetic_order": "none"}, "notes_on_the_results": {"notes": ["At their nearest, the two edges' k-points lie 0.27 Å⁻¹ apart.", "The gap with spin–orbit coupling is HSE06's, less the 0.08 eV that the coupling takes from the gap in r²SCAN on this structure."]}, "run_times": {"this_property": ["HSE06 single point with band energies (36 atoms, 20 k-points, bands at 7 k-points): 70 s on 16 vCPUs (AMD EPYC).", "r²SCAN+SOC single point with band energies (36 atoms, 24 k-points, with a search for the band edges over many further k-points): 39 s on 16 vCPUs (AMD EPYC).", "Together these used 29 vCPU-minutes.", "Of these, the runs added for a study of the band edges with spin–orbit coupling (methods run: r²SCAN+SOC) used 10 vCPU-minutes.", "A calculation may also rest on runs that weren't added for it."]}}